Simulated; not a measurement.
{"series": "Adsorption of light diatomic gases on Si(100)-(2×1), with one OH and one H on each dimer, and every OH on the same side of the row", "what_changes": "the molecule", "about": "These values are gathered from the members' own records, and the series may have further members that aren't given here. A pair of members is compared in the methods that have both. The methods disagree on it if two put it in opposite orders, each by more than any stated margin, and it's otherwise too close to tell if one is within that margin. Signs are counted likewise. A percentage is null where the mean size is within the margin. Agreement between methods doesn't show that they're right.", "quantities": [{"quantity": "adsorption energy, in eV", "methods_and_checks": ["Plane-wave PAW DFT, with one adsorbate in a periodic slab's cell. A learned potential proposed the poses, r²SCAN+rVV10 relaxed the best, and the other functionals took its lowest structure, which they relaxed again on metals and left as it was elsewhere, so another form may be lower in them. Each value is for the lowest structure found in which the adsorbate stays whole, counted from the clean slab and the free adsorbate, and is negative for binding. A member that reacted in every start, or in effect in its lowest structure, is missing. Reactions weren't searched for and no barrier was calculated, so a member with no remark on a lower product may be only metastable too. Members can also differ in their cell, as each one's coverage shows, and unlike surfaces in their slab's thickness and in how fully they're ended."], "members": [{"member": "H2", "note": "0.8 per nm²; no bond to the surface; counted from a metastable form of the clean slab; its class is unchecked against measurements", "r²SCAN+rVV10": -0.07, "rev-vdW-DF2": -0.07, "RPBE-D3": -0.09, "HSE06-D3": -0.09, "ωB97M-V": -0.09}, {"member": "N2", "note": "0.8 per nm²; hydrogen-bonded; counted from a metastable form of the clean slab; its class is unchecked against measurements", "r²SCAN+rVV10": -0.13, "rev-vdW-DF2": -0.13, "RPBE-D3": -0.13, "HSE06-D3": -0.15, "ωB97M-V": -0.14}, {"member": "CO", "note": "0.8 per nm²; no bond to the surface; counted from a metastable form of the clean slab; the search also met a lower product of a reaction, at -0.48 eV in r²SCAN+rVV10; its class is unchecked against measurements", "r²SCAN+rVV10": -0.21, "rev-vdW-DF2": -0.21, "RPBE-D3": -0.2, "HSE06-D3": -0.24, "ωB97M-V": -0.2}, {"member": "NO", "note": "0.8 per nm²; hydrogen-bonded; counted from a metastable form of the clean slab; the search also met a lower product of a reaction, at -1.84 eV in r²SCAN+rVV10; its class is unchecked against measurements", "r²SCAN+rVV10": -0.24, "rev-vdW-DF2": -0.23, "RPBE-D3": -0.18, "HSE06-D3": -0.21, "ωB97M-V": -0.21}], "agreement": {"margin": 0.05, "all methods": {"on_each_member's_sign": {"agree": 4, "disagree": 0}, "on_each_pair's_order": {"agree": 3, "disagree": 0, "too_close_to_tell": 3}}, "rev-vdW-DF2 against r²SCAN+rVV10": {"on_each_member's_sign": {"agree": 4, "disagree": 0}, "on_each_pair's_order": {"agree": 5, "disagree": 0, "too_close_to_tell": 1}, "mean_difference": 0.0025, "mean_absolute_difference_as_percent_of_the_mean_size": 1.5, "mean_absolute_difference_in_changes_between_members_as_percent_of_their_mean_size": 5.1}, "RPBE-D3 against r²SCAN+rVV10": {"on_each_member's_sign": {"agree": 4, "disagree": 0}, "on_each_pair's_order": {"agree": 3, "disagree": 0, "too_close_to_tell": 3}, "mean_difference": 0.0125, "mean_absolute_difference_as_percent_of_the_mean_size": 13.8, "mean_absolute_difference_in_changes_between_members_as_percent_of_their_mean_size": 42.4}, "HSE06-D3 against r²SCAN+rVV10": {"on_each_member's_sign": {"agree": 4, "disagree": 0}, "on_each_pair's_order": {"agree": 5, "disagree": 0, "too_close_to_tell": 1}, "mean_difference": -0.01, "mean_absolute_difference_as_percent_of_the_mean_size": 15.4, "mean_absolute_difference_in_changes_between_members_as_percent_of_their_mean_size": 30.5}, "ωB97M-V against r²SCAN+rVV10": {"on_each_member's_sign": {"agree": 4, "disagree": 0}, "on_each_pair's_order": {"agree": 4, "disagree": 0, "too_close_to_tell": 2}, "mean_difference": 0.0025, "mean_absolute_difference_as_percent_of_the_mean_size": 10.8, "mean_absolute_difference_in_changes_between_members_as_percent_of_their_mean_size": 28.8}}}]}